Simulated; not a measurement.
{"formula": "Th3CmO8", "space_group": "R-3m", "property": "plasma frequency and Fermi velocity", "method": {"name": "r²SCAN", "program": "The DFT code and BoltzTraP2 26.3.1", "known_error": "In our tests on 28 metals, its plasma frequencies missed the measured ones by 13% in the median and were mostly too high, most of all in the magnets Fe and FeSn, at 1.7 and 2.6 times the measured."}, "notes": ["BoltzTraP2 interpolated the bands from 6860 irreducible k-points. The sums over the Fermi surface are at 300 K, without spin–orbit coupling. The plasma frequency is Drude's, unscreened. All electrons are taken to have one mean free path λ, which isn't calculated. Correlations that make electrons heavier are left out.", "In reality an actinide's 5f bands are much changed by spin–orbit coupling and by correlation, which are left out, so these figures are only a rough guide wherever those bands reach the Fermi level.", "These are the figures of the magnetic order that is given, and can change much with that order.", "The remaining notes are on the crystal's structure and ground state.", "Nearly all the compounds of Cm from which the hull is built are copies of like elements' compounds, so a missing competing phase is likelier than usual.", "A partly filled 5f shell has several states in r²SCAN, and a calculation can end in one that is up to 0.1 eV per atom above the lowest, with another gap and another ranking of the magnetic orders.", "The ground state's moments on curium are the spins alone, without the orbital moments that spin–orbit coupling brings. The real moments on curium, and their order, may be quite different, or they may vanish.", "r²SCAN can choose the wrong magnetic order in a metal."], "caution": "Some of these results are doubtful; see the notes after them.", "values": {"plasma_frequency_eV": 1.06, "rms_fermi_velocity_1e5_m_per_s": 2.07, "resistivity_times_mean_free_path_1e-16_ohm_m2": 95.9, "lowest_plasma_frequency_eV": 0.02, "highest_plasma_frequency_eV": 1.29, "resistivity_times_mean_free_path_along_best_axis_1e-16_ohm_m2": 64.0, "resistivity_times_mean_free_path_along_worst_axis_1e-16_ohm_m2": null, "spin_polarisation_of_current_percent": 100}, "structure": {"cell": {"a": 3.932, "c": 38.493}, "sites": [["Th", "3a", 0, 0, 0], ["Th", "6c", 0, 0, 0.2486], ["Cm", "3b", 0, 0, 0.5], ["O", "6c", 0, 0, 0.0634], ["O", "6c", 0, 0, 0.1857], ["O", "6c", 0, 0, 0.3121], ["O", "6c", 0, 0, 0.439]], "relaxed_in": "r²SCAN", "starting_structure": "a guess, made by putting other elements into another crystal's structure, with its cell estimated from like compounds, by learned potentials and a fit to DFT's volumes"}, "ground_state": {"method": "r²SCAN", "program": "dft", "energy_above_hull_meV_per_atom": 13, "magnetic_order": "ferromagnetic", "kind_of_order_is_decided_in_this_method": false}, "notes_on_the_results": {"notes": ["The plasma frequency is 1.29 eV in the ab plane and 0.02 along c, with a root mean square of 1.06.", "The resistivity times λ is 64.0 × 10⁻¹⁶ Ω m² in the ab plane and over 100000 along c, with a harmonic mean of 95.9. A product of over 999 isn't given as a value, since it is only rough, and the k-mesh's noise can make it far too low.", "The mean plasma frequency is 1.06 eV for the majority spin and 0.00 eV for the minority spin, which add in squares. In these sums the two spins have 0.14 and 0.00 states per eV and atom. With one relaxation time, the current's spin polarisation is 100%, in favour of the majority spin.", "A plasma frequency under 0.2 eV may be mostly the k-mesh's noise.", "The remaining notes are on the crystal's structure and ground state.", "The magnetic order is undecided, since the lowest states are too close to rank with confidence.", "The ground state's Fermi level lies about 0.9 eV below a gap of about 2.2 eV, with 1 hole between them for every 12 atoms. r²SCAN puts the filled 5f levels of curium too high and the empty ones too low, which can close a gap, and then makes its magnetic order unreliable. Such salts are usually insulators, so the real crystal may well have a gap."]}, "run_times": {"this_property": ["r²SCAN single point with band energies, 25 runs (12 atoms, 1,600 k-points, spin-polarised): from 39 s (bands at 320 k-points) to 3.0 min (bands at 624 k-points) on 16 vCPUs, summing to 47 min.", "BoltzTraP2, band interpolation and Boltzmann transport, 5 runs (12 atoms, 4 bands): from 3 s (49 irreducible k-points) to 32 s (2,475 irreducible k-points) on 4 vCPUs (Intel Xeon), summing to 47 s.", "BoltzTraP2, band interpolation and Boltzmann transport (12 atoms, 4 bands, 6,860 irreducible k-points): 2.9 min on 32 vCPUs (AMD EPYC).", "Together these used 14 vCPU-hours."]}}